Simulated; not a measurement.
{"material": "amorphous As₃₈Ge₁₃Te₄₉", "family": "chalcogenide glasses", "design": {"Ge": 13, "As": 38, "Sb": 0, "Si": 0, "Ga": 0, "chalcogens": {"Te": 100}}, "nominal_atomic_percent": {"As": 38, "Ge": 13, "Te": 49.0}, "method": "One small cell of this glass, which a learned potential quenched from the melt. r²SCAN-D3 in the DFT code relaxed the atoms without spin, in a cell whose volume the potential had set, and HSE06 was run on the result. A gap lies between a cell's highest filled and lowest empty levels at Γ. The gap without tail states leaves about four orbitals per hundred atoms out of each band. The formation energy is from the elements' crystals, with no correction. The quench is many orders of magnitude faster than any real melt's, and the glass has no hydrogen or pores, so a deposited film may be denser or lighter. This composition may crystallise or unmix when it is really melted. In tests r²SCAN-D3 lowered the potential's resting cells by 20 to 75 meV/atom, so the potential's structures are approximate.", "check_against_measurements": "None of these values has been checked against measurements.", "atoms_in_the_cell": {"As": 30, "Ge": 10, "Te": 39}, "shows_crystalline_order": false, "formation_energy_ev_per_atom": 0.07, "r2scan_gap_ev": 0.506, "r2scan_gap_without_tail_states_ev": 1.137, "hse06_gap_ev": 0.827, "hse06_gap_without_tail_states_ev": 1.496, "relaxation": {"converged": true, "steps": 22, "energy_change_ev": -2.262, "largest_force_left_ev_per_angstrom": 0.03}, "structure_from_the_learned_potential": {"cubic_cell_side_angstrom": 13.663, "positions_angstrom": {"As": [[7.088, 13.159, 4.232], [5.881, 0.323, 2.229], [1.194, 1.97, 4.686], [2.896, 0.316, 3.908], [13.243, 8.51, 10.287], [5.438, 13.464, 6.062], [1.206, 12.603, 9.581], [6.645, 2.699, 2.464], [12.522, 12.145, 8.864], [10.849, 10.91, 3.48], [6.644, 10.641, 11.452], [2.766, 4.631, 9.764], [12.187, 10.253, 11.714], [7.283, 1.817, 8.508], [6.442, 9.531, 0.055], [1.678, 3.626, 13.382], [4.167, 10.567, 3.001], [3.524, 2.409, 1.021], [8.02, 10.898, 1.401], [2.658, 0.297, 0.057], [11.148, 7.668, 5.889], [1.49, 13.043, 2.072], [10.024, 5.488, 5.477], [7.542, 13.216, 0.536], [0.678, 1.453, 12.707], [11.709, 4.92, 9.218], [4.719, 7.664, 7.5], [7.768, 1.467, 10.916], [7.331, 3.196, 0.144], [4.364, 10.784, 0.516]], "Ge": [[4.241, 8.091, 3.315], [0.341, 3.735, 1.768], [11.126, 7.25, 9.924], [5.099, 2.758, 12.841], [5.669, 5.368, 7.392], [6.571, 10.908, 3.421], [9.714, 8.819, 4.223], [12.125, 6.649, 13.412], [6.583, 7.269, 3.804], [9.756, 4.529, 7.751]], "Te": [[4.136, 10.488, 10.751], [6.683, 5.727, 0.216], [7.348, 9.318, 5.448], [10.209, 3.294, 11.478], [9.852, 0.488, 1.456], [8.76, 7.26, 2.31], [2.74, 6.879, 1.566], [13.002, 7.55, 3.974], [9.847, 6.843, 12.159], [0.313, 5.74, 11.868], [13.269, 1.27, 2.588], [9.482, 8.759, 8.549], [7.067, 12.861, 8.022], [2.975, 7.492, 5.54], [1.279, 1.544, 10.137], [13.331, 9.779, 7.978], [5.189, 0.718, 11.264], [12.566, 9.139, 0.425], [2.849, 7.238, 9.288], [7.589, 5.067, 9.164], [1.979, 4.309, 3.701], [7.133, 8.425, 10.077], [12.22, 4.026, 5.376], [9.174, 12.887, 10.819], [6.529, 4.932, 4.996], [0.771, 11.615, 11.976], [4.676, 5.047, 11.657], [12.451, 13.435, 6.535], [13.349, 10.271, 4.05], [4.267, 11.147, 6.459], [9.127, 2.41, 3.289], [13.64, 5.272, 7.425], [10.153, 12.035, 5.753], [11.406, 0.863, 11.067], [11.709, 4.947, 1.682], [3.171, 8.693, 13.053], [9.643, 1.954, 7.396], [3.932, 3.474, 7.712], [1.896, 12.478, 5.872]]}}, "structure_relaxed_by_dft": {"cubic_cell_side_angstrom": 13.663, "positions_angstrom": {"As": [[7.088, 13.236, 4.286], [6.014, 0.53, 2.259], [1.167, 1.953, 4.837], [2.963, 0.362, 4.15], [13.183, 8.167, 10.456], [5.448, 13.401, 6.189], [1.191, 12.122, 9.444], [7.189, 2.689, 2.547], [12.582, 11.908, 8.469], [10.83, 10.803, 3.544], [6.841, 10.943, 11.576], [2.613, 4.627, 9.819], [12.206, 10.012, 11.868], [7.1, 1.807, 8.371], [6.759, 9.558, 0.023], [1.715, 3.496, 13.424], [4.303, 10.507, 2.991], [3.605, 2.507, 1.036], [8.178, 10.971, 1.467], [2.917, 0.253, 0.238], [11.151, 7.499, 5.841], [1.678, 13.123, 2.209], [9.955, 5.423, 5.269], [7.373, 13.101, 0.477], [0.832, 1.209, 12.919], [11.144, 4.986, 9.086], [4.62, 7.757, 7.522], [7.851, 1.806, 10.727], [7.322, 3.689, 0.28], [4.595, 10.643, 0.549]], "Ge": [[4.164, 8.101, 3.45], [0.436, 3.717, 1.818], [10.928, 7.265, 10.093], [5.201, 2.883, 12.834], [5.443, 5.444, 7.32], [6.681, 10.981, 3.443], [9.639, 8.784, 4.344], [11.978, 6.664, 13.596], [6.303, 6.666, 3.299], [9.263, 4.566, 7.484]], "Te": [[4.344, 10.559, 10.86], [5.574, 5.562, 1.017], [7.413, 9.547, 5.529], [11.09, 3.467, 11.288], [9.67, 0.737, 0.311], [8.674, 7.358, 2.369], [2.368, 7.268, 1.803], [12.898, 7.363, 3.876], [9.696, 6.712, 12.298], [0.34, 6.275, 12.031], [13.34, 1.264, 2.717], [9.609, 8.964, 8.658], [7.161, 12.856, 8.112], [2.84, 7.546, 5.633], [1.505, 1.45, 10.418], [0.536, 9.979, 7.853], [5.351, 0.914, 11.145], [12.427, 9.13, 0.709], [2.783, 7.321, 9.316], [7.315, 5.123, 9.167], [1.973, 4.299, 3.839], [7.057, 9.051, 9.768], [12.013, 3.819, 5.476], [9.34, 13.346, 10.793], [6.293, 4.62, 5.009], [0.789, 11.401, 11.958], [4.6, 5.137, 11.521], [12.436, 13.42, 6.277], [13.282, 10.053, 4.267], [4.331, 11.078, 6.529], [9.597, 1.748, 2.932], [13.331, 4.818, 7.705], [10.094, 12.001, 5.804], [11.973, 1.072, 10.405], [11.629, 4.644, 1.559], [3.403, 8.685, 12.969], [9.379, 2.029, 7.099], [3.573, 3.66, 7.603], [1.902, 12.286, 5.872]]}}, "run_times": ["a learned potential's quench at 0.5 K/ps in LAMMPS, 4 melts to a run, 4 runs (400 atoms): 4,374 to 6,555 s each on 4 vCPUs (AMD EPYC, Intel Xeon).", "a learned potential's quench of 6 small cells in LAMMPS (79 atoms): 170 s on 4 vCPUs (Intel Xeon).", "r²SCAN-D3 relaxation, 6 runs (78 to 80 atoms): 113 to 509 s each on 16 vCPUs (AMD EPYC, Intel Xeon).", "r²SCAN-D3 single point, 6 runs (78 to 80 atoms): 14 to 33 s each on 16 vCPUs (AMD EPYC, Intel Xeon).", "HSE06 single point, 6 runs (78 to 80 atoms): 34 to 54 s each on 16 vCPUs (AMD EPYC, Intel Xeon)."]}